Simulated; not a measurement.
{"material": "Pm-3m ZrRh₃(110) on P2₁/c Sr₂B₂O₅(001)", "family": "metals on semiconductors and insulators", "design": {"substrate": "Sr2B2O5", "film": "ZrRh3", "fit": 1}, "method": "One abrupt interface between two stoichiometric slabs in vacuum, at 0 K, with the film strained to the substrate. Indices are on the axes of each space group's standard setting. Each crystal was relaxed beforehand in r²SCAN+rVV10 in VASP. The learned potential PET-MAD ranked its faces and endings, and with D3 chose the arrangement, and but for magnetic metals and some other magnets set the film's thinning and inner displacements and each slab's far face, which DFT holds as they are. r²SCAN+rVV10 in our DFT code (PAW, 480 eV, dipole correction) relaxed up to 6 Å on each side of the interface, and the same atoms of each slab alone, for up to three pairs of endings. The values are those of the pair with the highest work of separation less the cost of its two cuts, which is the potential's less what the bare slabs gain in DFT. Band edges are those of the unstrained bulk crystals in HSE06, plus any spin–orbit shift from r²SCAN in VASP, lined up by the atoms' potentials in each slab's middle, and followed to the interface along any field there.", "check_against_measurements": {"summary": "The barriers were compared with published measurements on 249 pairs, whatever face was measured and with a pair's two barriers related by its measured gap, and were 0.45 eV off for electrons and 0.53 for holes (root mean square), with the largest misses on wide gaps. Their differences between two substrates under one metal beat predicting none, though for electrons only narrowly without the gaps of over 5 eV, but those between two metals on one substrate didn't: they were 0.44 eV off against 0.38, though 70% of those measured at 0.2 eV or more had the right sign. The works were compared with those of 62 pairs, mostly from liquid drops on ceramics or glass and then raised by 28% (the median by which the solid metals' calculated surface energies exceed their liquids' measured surface tensions), and were 0.76 J/m² too high on average, most of all on nitrides, SiC and diamond, and their differences were worse than predicting none (1.04 against 0.54 J/m²). The dipole is unchecked. Where two metals' barriers were calculated to differ by 0.65 eV or more, the measured difference was typically a third of that, so a ranking of metals is the calculation's, and may not hold in real contacts. The 25 electron barriers that were calculated at 0.6 eV or less, with 1.5 eV or more for holes, were 0.5 eV too low on average. About a fifth of the library was added after this comparison: most of its magnets, ordered alloys and semimetals, every crystal of over 24 atoms, and those with Pr, Nd or a noble gas. Eleven electron barriers with those metals, seven of them Cr's, were then 0.77 eV off, or 0.43 without Cr on BN, which was 2.2 eV too low. Three more were stopped unfinished.", "properties": {"electron barrier": {"bar": "missed, with an error in a change of substrate of 0.63 eV, against a bar of 0.40 and 1.31 for predicting no change", "least_change_taken_as_resolved": "0.65 eV"}, "hole barrier": {"bar": "missed, with an error in a change of substrate of 0.80 eV, against a bar of 0.40 and 1.71 for predicting no change", "least_change_taken_as_resolved": "0.8 eV"}}, "failed": {"a barrier's change between two metals on one substrate": "an error of 0.44 eV, against a bar of 0.40 and 0.38 for predicting no change", "work of separation": "an error in a change of 1.04 J/m², against a bar of 0.45 and 0.54 for predicting no change"}}, "known_limit": "Against measurements of liquid metals on crystals with a gap, this method's works of separation did worse than predicting no change. They are those of ideal, clean faces, and can be many times the measured ones, above all on diamond, SiC and nitrides.", "warnings": ["Only those faces of Sr₂B₂O₅ that have small cells were tried, so it may have one of lower energy.", "Nothing tests how far the two crystals would react in time, or whether this interface could be grown. Other faces, endings or oxygen contents can give very different values."], "substrate": {"formula": "Sr2B2O5", "space_group": "P2_1/c", "lattice_lengths_A": [7.723, 5.335, 11.824], "face": "(001)", "cells_in_the_ending": 1, "outer_planes_before_relaxing": "SrO₂, SrO at 0.4 Å, B₂O at 1.0 Å, O₂ at 2.0 Å", "on_the_relaxed_bare_face": "each element's outermost atom lies at a depth of 0.0 Å for O, 0.3 Å for Sr and 0.9 Å for B", "hse06_gap_eV": 6.17, "r2scan_rvv10_gap_without_spin_orbit_coupling_eV": 4.93, "spin_orbit_coupling_included": true, "bare_ionisation_energy_eV": 6.19, "bare_electron_affinity_eV": 0.02}, "film": {"formula": "ZrRh3", "space_group": "Pm-3m", "lattice_lengths_A": [3.922, 3.922, 3.922], "face": "(110)", "cells_in_the_ending": 1, "outer_planes_before_relaxing": "ZrRh, Rh₂ at 1.4 Å, ZrRh at 2.8 Å", "on_the_relaxed_bare_face": "each element's outermost atom lies at a depth of 0.0 Å for Rh and 0.1 Å for Zr", "note": "The lattice lengths are the unstrained crystal's, and the bare levels the strained film's.", "bare_work_function_eV": 3.92}, "fit": "2 cells of ZrRh₃(110) on 1 of Sr₂B₂O₅(001), with [1-10] along [010], in 41.2 Å² and 112 atoms; the film is strained by −1.6% and −3.8% in the plane and +2.0% along its normal", "values": {"electron_barrier_eV": 1.78, "hole_barrier_eV": 4.39, "work_of_separation_J_per_m2": 1.67, "shortest_distance_across_A": 2.18, "interface_dipole_eV": 2.11}, "standard_errors": {}, "definitions": {"electron_barrier_eV": "The substrate's conduction edge less the Fermi level.", "hole_barrier_eV": "The Fermi level less the substrate's valence edge.", "work_of_separation_J_per_m2": "The energy to part the interface into two relaxed slabs, with the film still strained.", "shortest_distance_across_A": "The shortest distance between an atom of the substrate and one of the film.", "interface_dipole_eV": "How far joining raises the film's levels against the substrate's, from where a common vacuum level puts them."}, "search": ["the learned potential PET-MAD, with D3's dispersion, relaxed 32 placings of 2 pairs of endings, and has a work of separation of 1.91 J/m² for this one", "Sr₂B₂O₅ ends, before relaxing and in one cell of its face, in SrO₂, SrO at 0.4 Å, B₂O at 1.0 Å, O₂ at 2.0 Å", "ZrRh₃ ends, before relaxing and in one cell of its face, in ZrRh, Rh₂ at 1.4 Å, ZrRh at 2.8 Å"], "other_endings": ["in the same DFT with ZrRh₃ ending in Rh₂, ZrRh at 1.4 Å, Rh₂ at 2.8 Å, which ranks 0.16 J/m² behind: electron barrier 2.22 eV, hole barrier 3.95 eV, dipole +2.24 eV and work of separation 1.53 J/m², with a bare work function of 4.48 eV for ZrRh₃ and Rh–O nearest across (its joined cell's furthest atom, of O, moved 0.22 Å)"], "bonding": "shortest distance across 2.18 Å (Zr–O, the film's atom first); contacts within 1.17 times their covalent radii and 0.7 Å of both atoms' shortest: Zr–O 7.3 per nm² at 2.18–2.48 Å, Zr–B 2.4 per nm² at 2.82 Å, Rh–Sr 12.1 per nm² at 3.10–3.56 Å", "structure": {"cell_A": [[5.335, 0.0, 0.0], [0.0, 7.723, 0.0], [0.0, 0.0, 50.4]], "symbols": "O Sr O O Sr B B O O O O B B Sr O O Sr O O Sr O O Sr B B O O O O B B Sr O O Sr O O Sr O O Sr B B O O O O B B Sr O O Sr O O Sr O O Sr B B O O O O B B Sr O O Sr O Rh Rh Zr Rh Rh Rh Zr Rh Rh Rh Zr Rh Rh Rh Zr Rh Rh Rh Zr Rh Rh Rh Zr Rh Rh Rh Zr Rh Rh Rh Zr Rh Rh Rh Zr Rh Rh Rh Zr Rh", "substrate_atoms": 72, "positions_from_the_learned_potential_A": [[4.66, 6.99, 7.07], [3.1, 1.36, 7.33], [4.44, 3.32, 7.52], [1.51, 3.15, 7.35], [2.91, 5.23, 7.58], [0.36, 3.57, 7.91], [0.14, 7.44, 8.04], [1.49, 7.33, 8.16], [4.73, 0.46, 9.04], [0.6, 4.43, 9.07], [3.78, 5.24, 9.9], [5.13, 5.14, 10.02], [4.94, 1.27, 10.19], [2.41, 7.31, 10.61], [3.79, 1.73, 10.75], [0.82, 1.46, 10.76], [2.19, 3.53, 10.95], [0.54, 5.65, 11.04], [3.18, 7.28, 12.97], [4.85, 1.72, 13.06], [3.49, 3.8, 13.21], [1.13, 3.5, 13.29], [5.09, 5.65, 13.4], [2.3, 3.96, 13.83], [2.42, 0.1, 13.96], [1.07, 0.01, 14.1], [3.22, 0.87, 14.89], [2.12, 4.72, 15.02], [4.26, 5.58, 15.8], [2.92, 5.49, 15.94], [3.04, 1.63, 16.07], [0.24, 7.67, 16.51], [4.2, 2.08, 16.61], [1.85, 1.79, 16.69], [0.48, 3.87, 16.84], [2.16, 6.03, 16.94], [4.83, 7.64, 18.87], [3.15, 2.08, 18.96], [4.52, 4.15, 19.12], [1.54, 3.86, 19.19], [2.91, 6.0, 19.3], [0.37, 4.31, 19.73], [0.25, 0.46, 19.86], [1.6, 0.37, 20.0], [4.78, 1.22, 20.79], [0.55, 5.08, 20.92], [3.74, 5.93, 21.7], [5.09, 5.84, 21.84], [4.96, 1.99, 21.97], [2.43, 0.3, 22.41], [3.8, 2.44, 22.51], [0.82, 2.15, 22.59], [2.19, 4.23, 22.75], [0.51, 6.38, 22.84], [3.13, 0.32, 24.83], [4.84, 2.42, 24.83], [3.47, 4.5, 25.05], [1.1, 4.22, 25.12], [5.07, 6.38, 25.13], [2.27, 4.64, 25.65], [2.38, 0.84, 25.84], [1.04, 0.71, 26.02], [3.18, 1.64, 26.75], [2.11, 5.35, 26.88], [4.27, 6.28, 27.48], [2.95, 6.14, 27.7], [2.93, 2.3, 27.96], [0.15, 0.6, 28.44], [4.01, 2.72, 28.67], [1.72, 2.49, 28.53], [0.33, 4.56, 28.6], [2.26, 6.74, 28.73], [1.34, 0.72, 43.33], [4.06, 0.72, 43.33], [2.69, 6.51, 42.06], [0.03, 6.51, 42.03], [4.03, 0.72, 40.64], [1.37, 0.72, 40.64], [0.03, 6.51, 39.24], [2.69, 6.51, 39.24], [1.36, 0.72, 37.85], [4.03, 0.72, 37.85], [2.69, 6.51, 36.43], [0.03, 6.51, 36.43], [4.02, 0.73, 35.03], [1.37, 0.72, 35.03], [0.03, 6.5, 33.67], [2.7, 6.5, 33.61], [1.37, 0.71, 32.21], [4.01, 0.73, 32.22], [2.67, 6.56, 30.82], [5.31, 6.53, 31.0], [1.34, 4.58, 43.33], [4.06, 4.58, 43.33], [2.69, 2.65, 42.06], [0.03, 2.65, 42.03], [4.03, 4.58, 40.64], [1.37, 4.58, 40.64], [0.03, 2.65, 39.24], [2.69, 2.65, 39.24], [1.36, 4.58, 37.85], [4.03, 4.58, 37.85], [2.69, 2.65, 36.43], [0.03, 2.65, 36.43], [4.02, 4.58, 35.03], [1.37, 4.58, 35.03], [0.03, 2.67, 33.66], [2.69, 2.66, 33.57], [1.38, 4.59, 32.14], [4.03, 4.58, 32.17], [2.75, 2.66, 30.71], [0.06, 2.61, 31.04]], "relaxed_positions_A": [[4.66, 6.99, 7.07], [3.1, 1.36, 7.33], [4.44, 3.32, 7.52], [1.51, 3.15, 7.35], [2.91, 5.23, 7.58], [0.36, 3.57, 7.91], [0.14, 7.44, 8.04], [1.49, 7.33, 8.16], [4.73, 0.46, 9.04], [0.6, 4.43, 9.07], [3.78, 5.24, 9.9], [5.13, 5.14, 10.02], [4.94, 1.27, 10.19], [2.41, 7.31, 10.61], [3.79, 1.73, 10.75], [0.82, 1.46, 10.76], [2.19, 3.53, 10.95], [0.54, 5.65, 11.04], [3.18, 7.28, 12.97], [4.85, 1.72, 13.06], [3.49, 3.8, 13.21], [1.13, 3.5, 13.29], [5.09, 5.65, 13.4], [2.3, 3.96, 13.83], [2.42, 0.1, 13.96], [1.07, 0.01, 14.1], [3.22, 0.87, 14.89], [2.12, 4.72, 15.02], [4.26, 5.58, 15.8], [2.92, 5.49, 15.94], [3.04, 1.63, 16.07], [0.24, 7.67, 16.51], [4.2, 2.08, 16.61], [1.85, 1.79, 16.69], [0.48, 3.87, 16.84], [2.16, 6.03, 16.94], [4.83, 7.64, 18.87], [3.15, 2.08, 18.96], [4.52, 4.15, 19.12], [1.54, 3.86, 19.19], [2.91, 6.0, 19.3], [0.37, 4.31, 19.73], [0.25, 0.46, 19.86], [1.6, 0.37, 20.0], [4.78, 1.22, 20.79], [0.55, 5.08, 20.92], [3.74, 5.93, 21.7], [5.09, 5.84, 21.84], [4.96, 1.99, 21.97], [2.43, 0.3, 22.41], [3.8, 2.44, 22.51], [0.82, 2.15, 22.59], [2.19, 4.23, 22.75], [0.51, 6.38, 22.84], [3.13, 0.31, 24.8], [4.84, 2.42, 24.88], [3.46, 4.5, 25.02], [1.11, 4.2, 25.06], [5.09, 6.36, 25.18], [2.27, 4.64, 25.62], [2.38, 0.83, 25.82], [1.04, 0.71, 25.98], [3.18, 1.61, 26.74], [2.07, 5.37, 26.83], [4.25, 6.25, 27.47], [2.92, 6.13, 27.68], [2.93, 2.32, 27.93], [0.13, 0.6, 28.45], [4.03, 2.74, 28.61], [1.72, 2.5, 28.5], [0.32, 4.58, 28.68], [2.24, 6.7, 28.72], [1.33, 0.73, 43.37], [4.04, 0.73, 43.37], [2.68, 6.52, 42.1], [0.01, 6.52, 42.08], [4.01, 0.73, 40.68], [1.35, 0.73, 40.68], [0.01, 6.52, 39.28], [2.68, 6.52, 39.28], [1.35, 0.73, 37.89], [4.01, 0.73, 37.89], [2.68, 6.52, 36.47], [0.01, 6.52, 36.47], [4.0, 0.74, 35.07], [1.36, 0.73, 35.07], [0.01, 6.49, 33.73], [2.68, 6.49, 33.63], [1.35, 0.73, 32.26], [3.99, 0.74, 32.24], [2.66, 6.58, 30.85], [5.3, 6.59, 31.02], [1.33, 4.59, 43.37], [4.04, 4.59, 43.37], [2.68, 2.66, 42.1], [0.01, 2.66, 42.08], [4.01, 4.59, 40.68], [1.35, 4.59, 40.68], [0.01, 2.66, 39.28], [2.68, 2.66, 39.28], [1.35, 4.59, 37.89], [4.01, 4.59, 37.89], [2.68, 2.66, 36.47], [0.01, 2.66, 36.47], [4.0, 4.59, 35.08], [1.36, 4.59, 35.08], [0.01, 2.7, 33.72], [2.68, 2.69, 33.59], [1.36, 4.59, 32.08], [4.02, 4.59, 32.12], [2.73, 2.66, 30.72], [0.05, 2.58, 31.06]], "largest_force_eV_per_A": 0.063}, "run_times": ["structure search with the learned potential PET-MAD and D3 (112 atoms): 240 s on 16 vCPUs (Intel Xeon).", "r²SCAN+rVV10 potentials and edges of a bulk crystal in our DFT code (36 atoms): 8 s on 16 vCPUs (AMD EPYC).", "HSE06 band edges of a bulk crystal in our DFT code (36 atoms): 28 s on 60 vCPUs (AMD EPYC).", "r²SCAN+rVV10 relaxation of a slab in our DFT code, 5 runs (40 to 112 atoms): 32 to 455 s each on 16 vCPUs (AMD EPYC).", "r²SCAN+rVV10 single point of a slab in our DFT code, 5 runs (40 to 112 atoms): 34 to 309 s each on 16 vCPUs (AMD EPYC)."]}